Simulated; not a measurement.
{"title": "Diffusion of Sb through TiC, as an interstitial", "series": ["Guests in TiC, between the sites", "Sb in conducting carbides, between the sites"], "method": "Plane-wave PAW DFT in our DFT code, in a neutral periodic cell of the ideal crystal, of fixed size, at 0 K, with no zero-point energy or spin–orbit coupling. The learned potentials PET-MAD-S 1.6 and PET-OMat-S 1.0 proposed starting structures, and give none of the values. r²SCAN relaxed them with quicker settings: a 2×2×2 k-mesh, a smearing of 0.2 eV, coarser grids, larger cores for a host's late metals, and plane waves that fade out around 390 eV. r²SCAN's energies are single points at those structures, on a 6×6×6 mesh (interpolated from a coarser one) with that cutoff at 390 eV and a search for lower electronic and magnetic states, and are extrapolated from a smearing of 0.1 eV to none. PBEsol, RPBE and optB86b-vdW gave single points on the coarse mesh, with spin only where r²SCAN has moments and with those structures stretched to each one's own lattice, and take r²SCAN's correction for the mesh.", "search": "As the barrier was high, each potential led a search of its own. In the one that is kept, the potential found 19 forms and tried 137 paths between them. Over both, r²SCAN made 58 relaxations, screened the saddles that could matter by single points, and made 23 climbing-image elastic bands, from bent starts. No saddle's vibrations were calculated. The search lets the guest push out a host atom that stays near, but adds no other defect to the ideal crystal. This is diffusion through the perfect lattice, while in a real film grain boundaries are often much faster.", "definitions": "The migration barrier is the highest saddle of the lowest path found on which the guest can travel without end, over the defect's lowest form. The highest saddle over the guest's own element is the solution energy plus the barrier. The guest comes from rhombohedral Sb. The host's formation energy takes its carbon from diamond. A relaxation volume is by how much the defect would swell a free crystal, and directions are on the conventional cell's three axes.", "known_errors": "Interstitials' barriers in compounds haven't been checked against measurements. In tests, a final mesh 1.6 times as dense moved 9 barriers by 0.01 eV on average (0.4% of their size, and 0.03 eV at most), and 21 vacancies' formation energies by 0.03 eV on average (1.4% of their size, and 0.13 eV at most). Cells of twice the size moved 14 barriers by 0.09 eV on average (3.0% of their size, and 0.39 eV at most), and 12 vacancies' formation energies by 0.07 eV on average (2.3% of their size, and 0.29 eV at most). VASP in our DFT code's place moved 7 barriers by 0.01 eV on average (0.3% of their size, and 0.02 eV at most), and 4 vacancies' formation energies by 0.01 eV on average (0.3% of their size, and 0.02 eV at most). The search can miss a lower path or form. Of 53 routes that a test searched again, twice as hard and with other potentials, 4 ended with a saddle or a resting form over 0.1 eV lower, and 2 with one that much higher, by up to 23% of the barrier. ", "host": {"name": "TiC", "structure": "rock salt", "space_group": "Fm-3m (225)", "r²SCAN lattice constants, Å": [4.328, 4.328, 4.328], "r²SCAN bulk modulus, GPa": 263, "supercell": "128 sites, at least 12.24 Å from their images", "formation energy, eV per atom": {"r²SCAN": -1.04, "PBEsol": -0.93, "RPBE": -0.88, "optB86b-vdW": -0.97}, "r²SCAN mean Bader charges, e": {"Ti": 1.79, "C": -1.79}, "r²SCAN chemical potentials, in eV from the pure elements'": {"Ti-rich (where C vacancies cost nothing)": {"Ti": -1.29, "C": -0.8}, "C-rich": {"Ti": -2.09, "C": 0.0}}}, "values": {"migration barrier, eV": {"r²SCAN": 4.78, "PBEsol": 5.23, "RPBE": 4.84, "optB86b-vdW": 4.98}, "solution energy, eV": {"r²SCAN": 9.6, "PBEsol": 9.05, "RPBE": 9.01, "optB86b-vdW": 9.27}, "highest saddle over the guest's own element, eV": {"r²SCAN": 14.37, "PBEsol": 14.27, "RPBE": 13.86, "optB86b-vdW": 14.25}, "directions": "That barrier is for travel in all three dimensions.", "with the guest never resting on a host atom's site": {"lowest such form over the lowest of all, eV": {"r²SCAN": 3.6, "PBEsol": 4.22, "RPBE": 3.73, "optB86b-vdW": 3.96}, "migration barrier from that form, eV": {"r²SCAN": 1.17, "PBEsol": 1.01, "RPBE": 1.12, "optB86b-vdW": 1.02}}, "agreement": "r²SCAN, PBEsol, RPBE and optB86b-vdW put the migration barrier from 4.78 to 5.23 eV, a spread of 9% of r²SCAN's value."}, "rates": {"about": "Each is log₁₀ of a rate in s⁻¹, as ν exp(−E/kT) with that functional's energy. ν is 4.4 THz, the frequency in a sine-shaped well of the limiting hop's r²SCAN height, length and mass. That leaves out the entropy and the number of equivalent hops, which can add two or more decades, and an error of 0.1 eV is 0.75 decades at 400 °C.", "one interstitial's passages over the highest saddle": {"100 °C": {"r²SCAN": -51.9, "PBEsol": -58.0, "RPBE": -52.8, "optB86b-vdW": -54.6}, "400 °C": {"r²SCAN": -23.1, "PBEsol": -26.5, "RPBE": -23.6, "optB86b-vdW": -24.6}, "800 °C": {"r²SCAN": -9.8, "PBEsol": -11.9, "RPBE": -10.1, "optB86b-vdW": -10.7}}}, "the lowest form, in r²SCAN": {"form": "The guest is on a site of C, 0.08 Å from its centre. An atom of C (2.1 Å from the guest) lies off the sites, 1.48 Å from an atom of C.", "guest's nearest atoms' distances, Å": {"C": [2.14], "Ti": [2.42, 2.42, 2.44, 2.49, 2.49, 2.54]}, "guest's Bader charge, e": -0.2, "guest's Bader volume, Å³": 17.7, "guest's moment, μB": 0.0, "relaxation volume, Å³": 27.5, "atoms around the guest (x y z from it, Å)": "C 1.56 1.03 1.03; Ti 0.00 -2.42 0.04; Ti 0.00 0.04 -2.42; Ti -2.44 0.06 0.06; Ti -0.08 0.11 2.49; Ti -0.08 2.49 0.11; Ti 2.52 -0.19 -0.19; C 2.14 0.18 2.09; C 2.14 2.09 0.18; C -0.01 -2.15 -2.15; C -2.18 -2.13 0.05; C -2.18 0.05 -2.13; C 0.00 2.23 -2.12; C 0.00 -2.12 2.23; C 2.19 0.02 -2.20; C 2.19 -2.20 0.02; C -2.19 2.24 0.06; C -2.19 0.06 2.24; C -0.07 2.32 2.32"}, "the highest saddle, in r²SCAN": {"on a hop in which": "an atom of Ti moves 2.03 Å", "that atom's nearest atoms' distances, Å": {"C": [1.88, 1.88], "Ti": [2.11], "Sb": [2.26]}, "guest's nearest atoms' distances, Å": {"C": [1.98, 1.98, 2.25, 2.25], "Ti": [2.26, 2.52]}, "guest's Bader charge, e": 1.34, "guest's Bader volume, Å³": 12.4, "guest's moment, μB": 0.0, "relaxation volume, Å³": 30.1, "atoms around the guest (x y z from it, Å)": "C -0.56 -1.90 0.00; C 1.90 0.56 0.00; C -0.58 0.59 2.09; C -0.59 0.58 -2.10; Ti -1.60 1.60 0.00; Ti 1.79 -1.78 0.00; Ti -0.54 -1.71 2.21; Ti 1.71 0.54 -2.21; Ti 1.71 0.54 2.21; Ti -0.54 -1.71 -2.21; C -2.96 0.30 0.00; C -0.30 2.96 0.00; C 1.65 -1.65 2.17; C 1.65 -1.65 -2.17; Ti 1.71 2.76 0.00; Ti -2.76 -1.71 -0.01"}, "path": {"about": "Energies here are r²SCAN's with the quicker settings, over form A, which is the lowest with the final ones. These hops can be repeated without end, and each round advances the guest by 2.16 Å along [0 0 1] on average.", "forms": {"A": {"energy, eV": 0.0, "form": "The guest is on a site of C, 0.08 Å from its centre. An atom of C (2.1 Å from the guest) lies off the sites, 1.48 Å from an atom of C."}, "B": {"energy, eV": 3.64, "form": "The guest lies off the sites, 1.87 Å from the nearest."}, "C": {"energy, eV": 3.99, "form": "The guest is on a site of Ti, 0.59 Å from its centre. An atom of Ti (2.3 Å from the guest) lies off the sites, 1.94 Å from an atom of C."}}, "hops": [{"from": "B", "to": "C", "in which": "the guest moves 1.28 Å and an atom of Ti moves 1.26 Å", "top, eV": 4.68}, {"from": "C", "to": "C", "in which": "an atom of Ti moves 2.03 Å", "top, eV": 4.77}, {"from": "C", "to": "B", "in which": "the guest moves 1.28 Å and an atom of Ti moves 1.26 Å", "top, eV": 4.68}]}, "run_times": ["r²SCAN relaxation of the perfect supercell, in our DFT code (128 atoms): 61 s on 16 vCPUs (AMD EPYC).", "r²SCAN single points at the full cutoff, on the fine mesh with a search for lower electronic states, and on the coarse mesh, in our DFT code (128 atoms): 355 s on 32 vCPUs (AMD EPYC).", "single points in PBEsol, RPBE, optB86b-vdW, in our DFT code (128 atoms): 114 s on 8 vCPUs (AMD EPYC).", "relaxations of a reference crystal or molecule in each functional, in our DFT code, 8 runs (2 to 8 atoms): 4 to 56 s each on 8 vCPUs (AMD EPYC).", "a search for forms and paths with the learned potential PET-OMat-S 1.0, which only proposes structures (129 atoms): 2,385 s on 8 vCPUs (AMD EPYC).", "a stretch of the search for the lowest path, which is many r²SCAN relaxations and elastic bands, in our DFT code, 2 runs (129 atoms): 353 to 405 s each on one H100.", "a search for forms and paths with the learned potential PET-MAD-S 1.6, which only proposes structures (129 atoms): 2,916 s on 8 vCPUs (Intel Xeon).", "r²SCAN single points at the full cutoff, on the fine mesh with a search for lower electronic states, and on the coarse mesh, in our DFT code, 4 runs (129 atoms): 27 to 39 s each on one H100.", "single points in PBEsol, RPBE, optB86b-vdW, in our DFT code (129 atoms): 23 s on one H100."]}